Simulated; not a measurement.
{"film": "amorphous In–Ga–Zn oxide (In:Ga:Zn = 1:4:1)", "defect": "one added Cl", "series": "Added Cl atoms in amorphous In–Ga–Zn oxide (In:Ga:Zn = 1:4:1), from site to site", "method": "Plane-wave PAW DFT in our DFT code, at the one k-point (¼, ¼, ¼) and at the film's own fixed lattice. r²SCAN found the structures, with the middle of a smooth cutoff at 330 eV in the searches and then at 540 eV. HSE06, DD-PBE0 and HISS are single points at those structures, at 510 eV. DD-PBE0 has 1/ε∞ = 0.294 of exact exchange, by the film's calculated ε∞, and HISS is a double range-separated hybrid. An even number of electrons was relaxed without spin, and then tested for a lower magnetic state in r²SCAN, but not in the hybrids. \"HSE06, relaxed\" is no single point, but has each structure converged again in HSE06. At each charge DFT relaxed starting structures about the site. Where a first round of those gave a form of the wanted sort, with an even number of electrons, a learned potential proposed more. The lowest form of that sort was taken, which needn't be the lowest in the cell. Where hops were searched, it then settled, step by step, into any lower minimum that it reaches with its charge kept, either over less than 0.2 eV or, if that minimum is no hop away, by a way no higher than its lowest hop. The film wasn't annealed about it. Only the ion Cl⁻ was searched, between the film's atoms or in the place of an O that it pushes out. The first starts lay within about 3.5 Å of the chosen O, and were followed wherever they relaxed to. A hop moves the defect by over 1.5 Å, or changes which anions are bonded to each other. It keeps its charge all the way, and in r²SCAN has a barrier back of at least 0.15 eV. Ways on which the charge leaves for a band weren't aimed at, and don't count. A move of under 2.5 Å counts only if the ion both loses a metal and gains one. Changing places with an O was hardly searched. A hop may only cross the void that it's in, and leaving that can take several times as much, so the lowest doesn't show how mobile it is. A hop's barrier is r²SCAN's highest saddle over the start, with no zero-point energy or correction for images. Where it has several, those within 0.1 eV of that one were tested too, and some lower ones, as where its prefactor is large. Its rate adds the waiting time over any of them that lengthens the wait by a quarter or more in some method. An untested one may still be the slowest. A rate is along that one way, and counts no time in any minimum but the start. A hop's end may fall further. A single hop may be undone, so these aren't the activation energies of diffusion. Climbing-image nudged elastic bands (NEBs) ran towards the likeliest neighbouring minima. A saddle was sought at each hump, and any that converged was relaxed down both sides, until saddles, or NEBs with no hump, joined the two ends, or a few rounds had run. The lowest hops found are given, with each sort of end in turn. Rates are from harmonic transition-state theory with quantum modes and no thermal expansion, times Skodje and Truhlar's tunnelling factor for a parabolic barrier. A prefactor is one saddle's rate divided by exp(−barrier/kT), so it includes the zero-point energy, which the barrier leaves out. Every method's rate has r²SCAN's prefactor, in which any other mode within 15 cm⁻¹ of zero counts as 15. The modes are the whole cell's, at the lower cutoff. Structures and charges are r²SCAN's. A way that was still unjoined after a few rounds of NEBs was dropped, unless those put it under every joined hop, in which case more were run. In, Ga and Zn count as bonded to O, F or N within 2.65, 2.35 and 2.5 Å, and to Cl within 0.35 more. Two anions are bonded within 2.1 Å, or 2.3 with Cl. A metal's count of O leaves out an added O₂. Its bond to O is broken or made if it passes that length by 0.15 Å on both sides.", "film's_making": "The film is modelled by 8 cubic, periodic and stoichiometric cells of 174 atoms, with no surface and no hydrogen of their own. A learned potential cooled each from a melt, at 10 K/ps from 1,900 to 700 K, at no pressure. r²SCAN relaxed the cells to zero pressure, though a cube keeps a shear stress of about 1 GPa, and aged them: it put a vacancy (neutral, and +2) or a proton at each O, or a hydride beside each metal atom, relaxed, undid that and relaxed again, and kept any form that was over 0.04 eV lower with no O–O or metal–metal bond. A wider search can still find lower ones. A sputtered or ALD film isn't made so, and its structure may differ.", "known_errors": "At 14 sites of seven such defects in two compositions, r²SCAN's search was repeated with about twice the starts and paths. Two, of F and Cl in an O's place, found lower starts and hadn't ended. Of the others' 14 lowest barriers, eight stayed within 0.05 eV, and six fell, by 3 to 23%, so a lower hop is often missed. Converged again in cells four times as large, in r²SCAN at the lower cutoff, 13 barriers moved by 0.06 eV (root mean square; 4% of their mean), and one of them by about 20%. Another, which moves 26 atoms, didn't converge there. At the same structures, 94 r²SCAN barriers, none of them O₂'s, differed in VASP by 0.05 eV (root mean square; 4% of their mean), and the oxide ion's by 9%. Against the RPA at the same structures, 131 barriers of F, Cl, N₂ and the oxide ion differed by 8% in r²SCAN, 4% in HSE06, 5% in DD-PBE0 and 14% in HISS (root mean squares, over their mean of 1.3 eV). These defects' prefactors weren't tested, and nor was the harmonic approximation.", "lab_check": "We know of no measured barrier or rate that is surely this defect's, so these values are unchecked.", "cell": {"atoms": "In12 Ga48 Zn12 O102", "side_Å": 12.82, "film's_density_g/cm³": 5.53}, "site": "cell 2, site 164, an O that was chosen at random, apart from its cell's others", "charges": [{"charge": "−1", "start": {"it_is": "a chloride ion", "its_anions": [{"atom": "Cl", "its_metals_(and_how_many_O_each_has)": "Ga at 2.29 Å (4 O)", "Bader_charge_e": -0.66}]}, "search": "21 relaxations at neighbouring places, 38 NEBs and 17 saddles, some of which may be the same", "hops": [{"hop": "Cl moves to another place", "its_move_Å": 2.7, "its_metals": {"kept": "none", "lost": "Ga", "gained": "In3"}, "saddles_on_the_way": 1, "film's_change": {"furthest_move": "Cl by 2.70 Å", "move_over_0.5_Å": "1 Cl, 7 O and 1 Ga", "bonds_broken": "3 In–O and 1 Ga–O", "bonds_made": "1 In–O, 2 Ga–O and 1 Zn–O"}, "saddle": {"its_unstable_mode_moves_most": "O", "its_anions": [{"atom": "Cl", "its_metals_(and_how_many_O_each_has)": "Ga at 2.51 Å (4 O), In at 2.55 Å (5 O)", "Bader_charge_e": -0.66}], "moving_O's_metals": "Ga at 1.85 Å (5 O), Ga at 1.91 Å (5 O), In at 2.00 Å (5 O)", "atoms_within_3.5_Å_of_the_moving_O_xyz": "O 0.00 0.00 0.00; Ga -1.53 0.76 0.73; Ga 1.22 -0.16 1.45; In 1.26 -0.35 -1.51; O -0.23 1.51 1.90; O 2.51 -0.73 0.22; Cl 0.03 -2.85 0.08; O -2.40 1.15 -1.02; O -2.25 -0.71 1.63; O -0.23 1.04 -2.79; O 0.58 -1.23 2.81; O 2.24 1.43 -1.86; Ga 0.94 2.85 1.40"}, "end": {"it_is": "a chloride ion", "its_anions": [{"atom": "Cl", "its_metals_(and_how_many_O_each_has)": "In at 2.49 Å (5 O), In at 2.60 Å (5 O), In at 2.97 Å (5 O)", "Bader_charge_e": -0.68}]}, "end_over_the_start_eV": {"r²SCAN": 0.8, "HSE06": 0.83, "DD-PBE0": 0.87, "HISS": 1.02, "HSE06, relaxed": 0.82}, "barrier_eV": {"r²SCAN": 1.66, "HSE06": 1.57, "DD-PBE0": 1.58, "HISS": 1.62, "HSE06, relaxed": 1.55}, "barrier's_range_across_methods": {"eV": 0.11, "percent_of_their_mean": 7}, "notes": ["It has no rates, as the start or the saddle has another imaginary mode, or the saddle none."]}, {"hop": "Cl moves to another place", "its_move_Å": 3.74, "its_metals": {"kept": "none", "lost": "Ga", "gained": "GaZn"}, "saddles_on_the_way": 1, "film's_change": {"furthest_move": "Cl by 3.74 Å", "move_over_0.5_Å": "1 Cl, 6 O and 2 Zn", "bonds_broken": "2 In–O, 2 Ga–O and 2 Zn–O", "bonds_made": "1 In–O and 4 Ga–O"}, "saddle": {"its_unstable_mode_moves_most": "Cl", "its_anions": [{"atom": "Cl", "its_metals_(and_how_many_O_each_has)": "Zn at 2.18 Å (3 O), Ga at 2.25 Å (4 O)", "Bader_charge_e": -0.66}], "atoms_within_3.5_Å_of_the_moving_Cl_xyz": "Cl 0.00 0.00 0.00; Zn 0.49 1.46 -1.54; Ga 0.04 -2.01 1.01; O 0.25 -0.80 2.48; O -1.28 2.03 -1.05; Ga -2.06 1.91 0.56; O 2.71 -0.70 -0.75; O -1.68 -2.37 0.52; O 1.02 -2.87 -0.30; Ga -1.47 -0.08 2.96; O -2.70 0.76 1.81; O 0.16 -1.75 -2.85; Ga 1.76 -2.19 -1.89; O 1.47 3.00 -0.72; O 1.08 0.77 -3.16", "imaginary_wavenumber_cm⁻¹": 96}, "end": {"it_is": "a chloride ion", "its_anions": [{"atom": "Cl", "its_metals_(and_how_many_O_each_has)": "Ga at 2.29 Å (3 O), Zn at 2.33 Å (3 O)", "Bader_charge_e": -0.64}]}, "end_over_the_start_eV": {"r²SCAN": 1.31, "HSE06": 1.3, "DD-PBE0": 1.32, "HISS": 1.41, "HSE06, relaxed": 1.29}, "barrier_eV": {"r²SCAN": 2.14, "HSE06": 2.12, "DD-PBE0": 2.12, "HISS": 2.15, "HSE06, relaxed": 2.12}, "barrier's_range_across_methods": {"eV": 0.03, "percent_of_their_mean": 2}, "zero-point_change_eV": 0.01, "rates": {"100 °C": {"prefactor_THz": 3.2, "log10_of_the_rate_per_second": {"r²SCAN": -16.5, "HSE06": -16.2, "DD-PBE0": -16.1, "HISS": -16.5, "HSE06, relaxed": -16.1}, "range_in_decades": 0.4}, "250 °C": {"prefactor_THz": 3.3, "log10_of_the_rate_per_second": {"r²SCAN": -8.1, "HSE06": -7.9, "DD-PBE0": -7.9, "HISS": -8.2, "HSE06, relaxed": -7.9}, "range_in_decades": 0.3}, "400 °C": {"prefactor_THz": 3.4, "log10_of_the_rate_per_second": {"r²SCAN": -3.5, "HSE06": -3.3, "DD-PBE0": -3.3, "HISS": -3.6, "HSE06, relaxed": -3.3}, "range_in_decades": 0.2}}}], "barriers_of_the_other_hops_that_were_found,_in_r²SCAN_at_the_lower_cutoff_eV": [2.57]}], "note_on_the_runs": "A run of rough relaxations has up to four, with the time of all and the steps of the longest.", "run_times": ["rough r²SCAN relaxations of a search, in our DFT code, 6 runs (175 atoms): 308 to 1,482 s each on 4 vCPUs (AMD EPYC, AMD EPYC 9755, Intel Xeon).", "rough r²SCAN bands, with their saddles and descents, in our DFT code, 38 runs (175 atoms): 330 to 6,197 s each on 4 vCPUs (AMD EPYC, AMD EPYC 9755, Intel Xeon).", "r²SCAN saddle search and single point, in our DFT code, 2 runs (175 atoms): 332 to 417 s each on 8 vCPUs (Intel Xeon).", "single points in HSE06, DD-PBE0, HISS, with the search for lower states, in our DFT code, 4 runs (175 atoms): 39 to 40 s each on one H100.", "HSE06 saddle search and single point, in our DFT code, 2 runs (175 atoms): 30 to 51 s each on one H100.", "r²SCAN relaxation and single point, in our DFT code, 2 runs (175 atoms): 272 to 630 s each on 8 vCPUs (Intel Xeon).", "HSE06 relaxation and single point, in our DFT code, 2 runs (175 atoms): 26 s each on one H100.", "the whole cell's rough r²SCAN force constants, by finite differences, in our DFT code, 3 runs (175 atoms): 184 to 191 s each on one H100."]}